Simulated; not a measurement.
{"formula": "Rb2MgPd2O6", "space_group": "C2/m", "property": "Bader charges", "method": {"name": "r²SCAN, with Bader's analysis of the density", "program": "our DFT code", "known_error": "In our tests on over 100 crystals, our DFT code's and VASP's mean charges of an element differed by 0.01 e in the median, and by about 0.3 e at most, in perchlorates, where our DFT code's match a calculation with all the electrons."}, "notes": ["A Bader charge is not an oxidation state: in a salt it's usually smaller, and in an alloy it also counts how the atoms share the space.", "Our own script averages the atoms' charges, and gives any maximum of the density on a bond between two like atoms of a non-metal or metalloid to those atoms.", "The remaining notes are on the crystal's structure and ground state.", "In our tests on compounds of Rh, Ir, Pd, Pt or Au with oxygen or a halogen, the gap in r²SCAN was typically 30 to 50% narrower than HSE06's, which may itself be too wide."], "values": {"mean_charges_e": {"Rb": 0.86, "Mg": 1.75, "Pd": 1.43, "O": -1.06}, "mean_basin_volumes_Å3": {"Rb": 22.4, "Mg": 4.7, "Pd": 11.5, "O": 13.7}}, "structure": {"cell": {"a": 5.329, "b": 9.281, "c": 6.619, "beta": 105.17}, "sites": [["Rb", "4g", 0, 0.1658, 0], ["Mg", "2c", 0, 0, 0.5], ["Pd", "4h", 0, 0.3339, 0.5], ["O", "4i", 0.291, 0, 0.3391], ["O", "8j", 0.2221, 0.1712, 0.6591]], "relaxed_in": "r²SCAN", "starting_structure": "a guess, made by putting other elements into another crystal's structure, and relaxing or resizing it with learned potentials"}, "ground_state": {"method": "r²SCAN", "program": "our DFT code", "energy_above_hull_meV_per_atom": 0, "magnetic_order": "none"}, "notes_on_the_results": {"notes": ["The basins leave out 2% of the cell, where the density is under 0.001 electrons per bohr³."]}, "run_times": {"this_property": ["Our DFT code, r²SCAN single point with Bader charges (11 atoms, 245 k-points): 48 s on 4 vCPUs (Intel Xeon)."]}}